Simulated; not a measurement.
{"property": "migration barrier, by several methods", "host": "GaSb", "host_structure": "zinc-blende", "defect": "interstitial Be", "charge": 2, "unpaired_electrons": 0, "definition": "The highest point of the lowest path that was found on which the guest can travel without end in at least one direction, counted from the defect's lowest form (a form is a relaxed local minimum), at a fixed charge and spin. As for diffusion in equilibrium, the path needn't pass through that form, though a guest that starts there has to get out of it first. The guest may take a host atom's site while that atom stays beside it (within 3.3 Å for the lowest form, unless the path has a lower one, and about 4.7 Å on the way, or 0.3 Å more in the larger cell). It leaves out the energy to form the defect, and any trapping at others. That path is r²SCAN's, for travel in all three dimensions. Only this charge was tried. It needn't be the stable one at a given Fermi level.", "in_every_method": "The structures are r²SCAN's, in fixed supercells on the host's r²SCAN lattice, and the other methods' values are at those. A method shares the doubts of those that it builds on. There is no zero-point, thermal or spin–orbit term, and the two functionals have no added dispersion term. The values are for supercells with no spin polarisation, and a state with opposite moments on two parts of the defect can be lower. A charged cell has a uniform background, and no correction, which would nearly cancel in a barrier.", "check_against_measurements": "The measured barriers were of guests and vacancies, mostly in silicon, all under 2.1 eV, and none of a halogen. RPA+ and CCSD(T) came no nearer than r²SCAN. The search can miss a lower form or path, which no later method would mend, and a measured barrier can include trapping or be along a harder direction.", "methods": [{"method": "r²SCAN", "program": "dft", "how": "Plane-wave PAW DFT, on the host's r²SCAN lattice, with the supercell fixed and all atoms free. Forms were relaxed from many starts and joined by climbing-image elastic bands, in r²SCAN at 420 eV, in 64 sites with 2×2×2 k-points. The search then went on from its low forms and hops in 128 sites with one mean-value k-point. In all it took 72 relaxations and 31 bands in r²SCAN. r²SCAN's barrier is from single points on the deciding structures, at 520 eV with 2×2×2 k-points. Those runs were made earlier, and aren't among the times below.", "known_error": "It missed 20 measured barriers in covalent semiconductors by 0.11 eV on average (at worst 0.75 too low).", "doubts": ["Some of these results are doubtful; see the notes after them."], "barrier_eV": 0.36, "notes_on_the_results": {"doubts": ["r²SCAN's barrier changed by +0.40 eV from the smaller supercell to the larger, so it may not be converged in the cell's size."]}}, {"method": "HSE06", "program": "dft", "how": "r²SCAN's value, plus the change from r²SCAN to HSE06 in self-consistent single points, in 64 sites at 520 eV with 2×2×2 k-points.", "known_error": "It missed 20 measured barriers in covalent semiconductors by 0.14 eV on average (at worst 0.76 too low).", "barrier_eV": 0.35}, {"method": "RPA+ on r²SCAN's orbitals", "program": "dft", "how": "r²SCAN's value, plus the change from r²SCAN to exact exchange with random-phase correlation and a local short-range correction, evaluated once on r²SCAN's orbitals. That is for the whole cell of 64 sites at 500 eV, without the cores' correlation, at the one k-point (½, ½, 0).", "known_error": "It missed 19 measured barriers in covalent semiconductors by 0.11 eV on average (at worst 0.78 too low). Another k-point moved its change by up to 0.24 eV in a test with a small gap, and by 0.03 or less in four others.", "barrier_eV": 0.36, "each_run_with_its_scf": ["42.9 minutes on 32 vCPUs, with 29 GiB", "38.9 minutes on 32 vCPUs, with 29 GiB"]}, {"method": "RPA+ on HSE06's orbitals", "program": "dft", "how": "HSE06's value, plus the change from HSE06 to exact exchange with random-phase correlation and a local short-range correction, evaluated once on HSE06's orbitals. That is for the whole cell of 64 sites at 500 eV, without the cores' correlation, at the one k-point (½, ½, 0).", "known_error": "It missed 20 measured barriers in covalent semiconductors by 0.11 eV on average (at worst 0.77 too low). Other k-points moved its change by up to 0.05 eV in five hops in Si and Ge.", "barrier_eV": 0.36, "each_run_with_its_scf": ["54.7 minutes on 32 vCPUs, with 37 GiB", "52.9 minutes on 32 vCPUs, with 37 GiB"]}, {"method": "CCSD(T) embedded in RPA+", "program": "dft", "how": "The value in RPA+ on HSE06's orbitals, plus the change when coupled cluster with singles, doubles and perturbative triples replaces it for 84 electrons on and around 1 Be, 3 Ga and 3 Sb, in the same cell and at the same k-point. It keeps about 8 to 11 virtual natural orbitals for each occupied one, with an MP2 correction for more. The rest of the crystal stays in RPA+.", "known_error": "It missed 20 measured barriers in covalent semiconductors by 0.11 eV on average (at worst 0.73 too low). A larger region or more virtual orbitals moved it by up to 0.03 eV in five simple closed-shell hops.", "doubts": ["Some of these results are doubtful; see the notes after them."], "barrier_eV": 0.33, "each_run_with_its_scf_and_rpa": ["176.4 minutes on 60 vCPUs, with 84 GiB", "163.4 minutes on 60 vCPUs, with 84 GiB"], "notes_on_the_results": {"doubts": ["The region's orbitals weren't clearly set apart from the rest in both structures, so the two regions may not be alike."]}}], "warnings_in_those_runs": {"correlation_precision": "With these settings, the correlated method runs partly below double precision."}, "structures": {"about": "r²SCAN's places in the smaller cell, in Å, of the atoms near the change, at the minimum and then at the saddle, where like atoms are paired by nearness. The saddle needn't lie beside the minimum, so the arrows needn't show a single hop, and an atom's periodic image may be nearer to the guest than the place that is shown. A star marks CCSD(T)'s region.", "unit_cell_ang": [[6.132, 0.0, 0.0], [0.0, 6.132, 0.0], [0.0, 0.0, 6.132]], "supercell_ang": [[0.0, 0.0, 12.265], [12.265, 0.0, 0.0], [0.0, 12.265, 0.0]], "atoms": ["Be* 0.00 0.00 0.00 → 0.32 0.33 -1.04", "Ga* -0.64 -0.65 -2.51 → -0.85 -0.85 -2.64", "Sb* -2.20 0.88 -0.86 → -2.18 0.85 -0.89", "Sb* 0.88 -2.20 -0.86 → 0.85 -2.18 -0.89", "Sb* 0.87 0.88 2.21 → 0.90 0.90 2.23", "Ga* 2.52 -0.64 0.66 → 2.45 -0.57 0.66", "Ga* -0.65 2.53 0.66 → -0.58 2.45 0.66", "Sb 0.91 0.91 -3.96 → 0.87 0.87 -3.83", "Ga 2.43 2.44 -2.42 → 2.46 2.47 -2.34"]}, "run_times": ["r²SCAN single point, in the DFT code, 2 runs (65 atoms): 29 to 36 s each on 16 vCPUs (AMD EPYC).", "HSE06 single point, in the DFT code, 2 runs (65 atoms): 287 to 293 s each on 16 vCPUs (AMD EPYC).", "RPA+ single point on r²SCAN's orbitals, in the DFT code, 2 runs (65 atoms): 2,337 to 2,576 s each on 32 vCPUs (AMD EPYC).", "RPA+ single point on HSE06's orbitals, in the DFT code, 2 runs (65 atoms): 3,177 to 3,282 s each on 32 vCPUs (AMD EPYC).", "CCSD(T) within RPA+ single point on HSE06's orbitals, in the DFT code, 2 runs (65 atoms): 9,806 to 10,584 s each on 60 vCPUs (Intel Xeon)."]}